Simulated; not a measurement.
{"film": "amorphous In–Ga–Zn oxide (In:Ga:Zn = 10:1:1)", "defect": "one added O", "series": "Added O atoms in amorphous In–Ga–Zn oxide (In:Ga:Zn = 10:1:1), from site to site", "method": "Plane-wave PAW DFT in our DFT code, at the one k-point (¼, ¼, ¼) and at the film's own fixed lattice. r²SCAN found the structures, with the middle of a smooth cutoff at 330 eV in the searches and then at 540 eV. HSE06, DD-PBE0 and HISS are single points at those structures, at 510 eV. DD-PBE0 has 1/ε∞ = 0.25 of exact exchange, by the film's calculated ε∞, and HISS is a double range-separated hybrid. An even number of electrons was relaxed without spin, and then tested for a lower magnetic state in r²SCAN, but in the hybrids only at a peroxide's saddles with a narrow gap. \"HSE06, relaxed\" is no single point, but has each structure converged again in HSE06. At each charge DFT relaxed starting structures about the site. Where a first round of those gave a form of the wanted sort, with an even number of electrons, a learned potential proposed more. The lowest form of that sort was taken, which needn't be the lowest in the cell. Where hops were searched, it then settled, step by step, into any lower minimum that it reaches with its charge kept, either over less than 0.2 eV or, if that minimum is no hop away, by a way no higher than its lowest hop. The film wasn't annealed about it. At −2 the added O is an oxide ion like the rest, and is taken to be the one that is left over when all O are matched to the perfect film's sites by the least movement. At 0 two O are bonded, as a peroxide. The first starts lay within about 3.5 Å of the chosen O, and were followed wherever they relaxed to. The charge −1, which has one hole within 4.2 Å of the added O, was searched from their forms. A single hole counts as trapped if two atoms have at least 0.45 of its spin in r²SCAN, by Hirshfeld's moments. r²SCAN tends to spread a hole, and to distort the film too little about it. It may find none where a hybrid would, and the hybrids' single points may bind one too weakly. That, or a missed form, would make the correlation energy U too low. So a hole was also relaxed in HSE06 directly, with the metals pushed back from one O near the defect, and the spin set there. It began from r²SCAN's lowest minimum, or from the form with no hole, and r²SCAN's starts may include its result. In \"HSE06, relaxed\", levels and comparisons between sites take the lower of the two forms, unless that hole went over 4.2 Å away. Where it's over 0.1 eV the lower, those comparisons leave out the other methods' values that involve this charge, as a film's means always do. They leave out those values in every method where HSE06's hole didn't stay at the defect, and r²SCAN's lies over 0.2 eV above one that spread or went elsewhere. A hop moves the defect by over 1.5 Å, or changes which anions are bonded to each other. It keeps its charge all the way, and in r²SCAN has a barrier back of at least 0.15 eV. Ways on which the charge leaves for a band weren't aimed at, and don't count. An oxide ion often moves by pushing on the next, so any O within 3 Å of it may make that move. But where the spare's own place moves no more than 1.5 Å, it's called a rearrangement, and isn't ranked among the ion's hops. A peroxide's paths were searched without spin, so a lower one on which its two holes part would be missed. A hop's barrier is r²SCAN's highest saddle over the start, with no zero-point energy or correction for images. Where it has several, those within 0.1 eV of that one were tested too, and some lower ones, as where its prefactor is large. So was every saddle at which a peroxide's bond is over 1.6 Å long, or shared with a third O, as the hybrids raise those. Its rate adds the waiting time over any of them that lengthens the wait by a quarter or more in some method. An untested one may still be the slowest. A rate is along that one way, and counts no time in any minimum but the start. A hop's end may fall further. A single hop may be undone, so these aren't the activation energies of diffusion. Climbing-image nudged elastic bands (NEBs) ran towards the likeliest neighbouring minima. A saddle was sought at each hump, and any that converged was relaxed down both sides, until saddles, or NEBs with no hump, joined the two ends, or a few rounds had run. The lowest hops found are given, with each sort of end in turn. Rates are from harmonic transition-state theory with quantum modes and no thermal expansion, times Skodje and Truhlar's tunnelling factor for a parabolic barrier. A prefactor is one saddle's rate divided by exp(−barrier/kT), so it includes the zero-point energy, which the barrier leaves out. Every method's rate has r²SCAN's prefactor, in which any other mode within 15 cm⁻¹ of zero counts as 15. The modes are the whole cell's, at the lower cutoff. Structures and charges are r²SCAN's. A way that was still unjoined after a few rounds of NEBs was dropped, unless those put it under every joined hop, in which case more were run. In, Ga and Zn count as bonded to O, F or N within 2.65, 2.35 and 2.5 Å, and to Cl within 0.35 more. Two anions are bonded within 2.1 Å, or 2.3 with Cl. A metal's count of O leaves out an added O₂. Its bond to O is broken or made if it passes that length by 0.15 Å on both sides.", "film's_making": "The film is modelled by 7 cubic, periodic and stoichiometric cells of 177 atoms, with no surface and no hydrogen of their own. A learned potential cooled each from a melt, at 30 K/ps from 1,900 to 700 K, at no pressure. Most compositions were cooled more slowly, but those like this one then tend to crystallise. 1 more of this film's cells was dropped for beginning to crystallise. r²SCAN relaxed the cells to zero pressure, though a cube keeps a shear stress of about 1 GPa, and aged them: it put a vacancy (neutral, and +2) or a proton at each O, or a hydride beside each metal atom, relaxed, undid that and relaxed again, and kept any form that was over 0.04 eV lower with no O–O or metal–metal bond. A wider search can still find lower ones. A sputtered or ALD film isn't made so, and its structure may differ.", "known_errors": "At 14 sites of seven such defects in two compositions, r²SCAN's search was repeated with about twice the starts and paths. Two, of F and Cl in an O's place, found lower starts and hadn't ended. Of the others' 14 lowest barriers, eight stayed within 0.05 eV, and six fell, by 3 to 23%, so a lower hop is often missed. Converged again in cells four times as large, in r²SCAN at the lower cutoff, 13 barriers moved by 0.06 eV (root mean square; 4% of their mean), and one of them by about 20%. Another, which moves 26 atoms, didn't converge there. At the same structures, 94 r²SCAN barriers, none of them O₂'s, differed in VASP by 0.05 eV (root mean square; 4% of their mean), and the oxide ion's by 9%. Against the RPA at the same structures, 131 barriers of F, Cl, N₂ and the oxide ion differed by 8% in r²SCAN, 4% in HSE06, 5% in DD-PBE0 and 14% in HISS (root mean squares, over their mean of 1.3 eV). But 31 of a peroxide were on average 5% under the RPA's in r²SCAN, and 28% over it in HSE06, 33% in DD-PBE0 and 55% in HISS. These defects' prefactors weren't tested, and nor was the harmonic approximation.", "lab_check": "We know of no measured barrier or rate that is surely this defect's, so these values are unchecked.", "cell": {"atoms": "In60 Ga6 Zn6 O105", "side_Å": 13.36, "film's_density_g/cm³": 6.57}, "site": "cell 4, site 130, an O that was chosen at random, apart from its cell's others", "charges": [{"charge": "−2", "start": {"it_is": "an oxide ion", "its_anions": [{"atom": "O", "its_metals_(and_how_many_O_each_has)": "In at 2.06 Å (5 O), In at 2.22 Å (5 O), In at 2.33 Å (6 O)", "Bader_charge_e": -1.3}]}, "other_charges'_lowest_forms,_with_electrons_at_the_conduction_edge": {"0": {"away_Å": 3.1, "over_this_start,_with_that_move_but_no_barrier_eV": {"r²SCAN": 0.4, "HSE06": 0.6, "DD-PBE0": 1.2, "HISS": 1.38, "HSE06, relaxed": 0.68}}, "−1": {"away_Å": 0.2, "over_this_start,_with_that_move_but_no_barrier_eV": {"r²SCAN": 0.78, "HSE06": 1.03, "DD-PBE0": 1.33, "HISS": 1.39, "HSE06, relaxed": 1.04}}}, "search": "22 relaxations at neighbouring places, 13 NEBs and 16 saddles, some of which may be the same", "hops": [{"hop": "the spare oxide ion moves on", "the_spare's_place_moves,_whichever_O_takes_it,_by_Å": 2.16, "saddles_on_the_way": 2, "film's_change": {"furthest_move": "O by 2.16 Å", "move_over_0.5_Å": "3 O and 1 In", "bonds_broken": "4 In–O", "bonds_made": "4 In–O and 1 Zn–O"}, "saddle": {"its_unstable_mode_moves_most": "In", "moving_O's_metals": "In at 2.01 Å (5 O), In at 2.03 Å (6 O)", "atoms_within_3.5_Å_of_the_moving_O_xyz": "O 0.00 0.00 0.00; In 1.00 -1.03 -1.41; In 1.51 0.80 1.10; O 2.28 0.96 -0.99; O -1.82 1.74 1.21; O -0.29 -2.65 -0.82; O -2.49 -0.11 -1.26; In -2.15 -1.93 -0.19; O -2.12 -1.34 1.88; Ga -2.83 1.37 -0.30; O 0.86 3.00 0.55; O 0.60 0.75 3.04; In 1.08 2.77 -1.46; In -1.43 0.37 2.98; O 0.14 -0.79 -3.31; O 2.81 -0.92 1.81", "imaginary_wavenumber_cm⁻¹": 62}, "end": {"it_is": "an oxide ion", "its_anions": [{"atom": "O", "its_metals_(and_how_many_O_each_has)": "In at 2.04 Å (5 O), In at 2.08 Å (6 O), In at 2.35 Å (6 O)", "Bader_charge_e": -1.26}]}, "end_over_the_start_eV": {"r²SCAN": 0.09, "HSE06": 0.15, "DD-PBE0": 0.15, "HISS": 0.24, "HSE06, relaxed": 0.16}, "barrier_eV": {"r²SCAN": 0.68, "HSE06": 0.66, "DD-PBE0": 0.66, "HISS": 0.69, "HSE06, relaxed": 0.66}, "barrier's_range_across_methods": {"eV": 0.03, "percent_of_their_mean": 5}, "zero-point_change_eV": 0.0, "rates": {"100 °C": {"prefactor_THz": 2.9, "log10_of_the_rate_per_second": {"r²SCAN": 3.3, "HSE06": 3.6, "DD-PBE0": 3.5, "HISS": 3.1, "HSE06, relaxed": 3.5}, "range_in_decades": 0.4}, "250 °C": {"prefactor_THz": 3.1, "log10_of_the_rate_per_second": {"r²SCAN": 5.9, "HSE06": 6.1, "DD-PBE0": 6.1, "HISS": 5.8, "HSE06, relaxed": 6.1}, "range_in_decades": 0.3}, "400 °C": {"prefactor_THz": 3.1, "log10_of_the_rate_per_second": {"r²SCAN": 7.4, "HSE06": 7.6, "DD-PBE0": 7.5, "HISS": 7.3, "HSE06, relaxed": 7.5}, "range_in_decades": 0.2}}}, {"hop": "the spare oxide ion moves on", "the_spare's_place_moves,_whichever_O_takes_it,_by_Å": 4.85, "saddles_on_the_way": 2, "film's_change": {"furthest_move": "O by 3.09 Å", "move_over_0.5_Å": "5 O and 2 In", "bonds_broken": "5 In–O and 1 Ga–O", "bonds_made": "8 In–O and 1 Ga–O"}, "saddle": {"its_unstable_mode_moves_most": "O", "moving_O's_metals": "In at 2.10 Å (5 O), In at 2.14 Å (5 O), In at 2.18 Å (5 O)", "atoms_within_3.5_Å_of_the_moving_O_xyz": "O 0.00 0.00 0.00; In 0.21 -0.40 2.05; In -0.17 -2.05 -0.59; In -0.37 2.09 -0.52; Ga 2.39 -0.31 -0.26; O 1.59 -1.78 0.65; O -0.60 2.09 1.55; O 0.19 1.34 -2.41; O 2.57 1.49 -0.84; O -1.31 -1.98 -2.33; O -1.46 -2.92 0.78", "imaginary_wavenumber_cm⁻¹": 112}, "end": {"it_is": "an oxide ion", "its_anions": [{"atom": "O", "its_metals_(and_how_many_O_each_has)": "In at 2.09 Å (6 O), In at 2.14 Å (6 O), In at 2.20 Å (5 O)", "Bader_charge_e": -1.27}]}, "end_over_the_start_eV": {"r²SCAN": -0.52, "HSE06": -0.48, "DD-PBE0": -0.49, "HISS": -0.48, "HSE06, relaxed": -0.48}, "barrier_eV": {"r²SCAN": 0.85, "HSE06": 0.85, "DD-PBE0": 0.85, "HISS": 0.94, "HSE06, relaxed": 0.83}, "barrier's_range_across_methods": {"eV": 0.11, "percent_of_their_mean": 13}, "zero-point_change_eV": -0.02, "rates": {"100 °C": {"prefactor_THz": 12.0, "log10_of_the_rate_per_second": {"r²SCAN": 1.5, "HSE06": 1.6, "DD-PBE0": 1.6, "HISS": 0.4, "HSE06, relaxed": 1.9}, "range_in_decades": 1.5}, "250 °C": {"prefactor_THz": 12.0, "log10_of_the_rate_per_second": {"r²SCAN": 4.9, "HSE06": 4.9, "DD-PBE0": 4.9, "HISS": 4.0, "HSE06, relaxed": 5.1}, "range_in_decades": 1.1}, "400 °C": {"prefactor_THz": 12.0, "log10_of_the_rate_per_second": {"r²SCAN": 6.7, "HSE06": 6.7, "DD-PBE0": 6.7, "HISS": 6.0, "HSE06, relaxed": 6.9}, "range_in_decades": 0.8}}}], "barriers_of_the_other_hops_that_were_found,_in_r²SCAN_at_the_lower_cutoff_eV": [1.08, 1.15, 1.25, 1.4], "notes": ["r²SCAN's search also met a minimum 0.52 eV under the start, with the defect 4.8 Å away and 8 of the atoms moved by over 0.5 Å.", "In r²SCAN and HSE06, another charge's lowest form lies under the top of every hop that was found, so it may sooner change its charge. Doing so in place may take more."]}, {"charge": "0", "start": {"it_is": "a peroxide ion", "bonds": ["O–O at 1.461 Å"], "its_anions": [{"atom": "O", "its_metals_(and_how_many_O_each_has)": "Ga at 1.87 Å (4 O), In at 2.24 Å (6 O)", "Bader_charge_e": -0.73}, {"atom": "O", "its_metals_(and_how_many_O_each_has)": "In at 2.21 Å (6 O), In at 2.30 Å (5 O)", "Bader_charge_e": -0.69}]}, "other_charges'_lowest_forms,_with_electrons_at_the_conduction_edge": {"−1": {"away_Å": 3.1, "over_this_start,_with_that_move_but_no_barrier_eV": {"r²SCAN": 0.38, "HSE06": 0.43, "DD-PBE0": 0.12, "HISS": 0.01, "HSE06, relaxed": 0.36}}, "−2": {"away_Å": 3.1, "over_this_start,_with_that_move_but_no_barrier_eV": {"r²SCAN": -0.4, "HSE06": -0.6, "DD-PBE0": -1.2, "HISS": -1.38, "HSE06, relaxed": -0.68}}}, "search": "36 relaxations at neighbouring places, 19 NEBs and 21 saddles, some of which may be the same", "hops": [{"hop": "the O–O bond passes to another pair of O", "saddles_on_the_way": 3, "film's_change": {"furthest_move": "O by 1.92 Å", "move_over_0.5_Å": "4 O, 1 In and 1 Ga", "bonds_broken": "3 In–O", "bonds_made": "2 In–O"}, "saddle": {"its_unstable_mode_moves_most": "O", "bonds": ["O–O at 1.937 Å", "O–O at 1.832 Å"], "its_anions": [{"atom": "O", "its_metals_(and_how_many_O_each_has)": "Ga at 1.87 Å (4 O), In at 2.23 Å (5 O), In at 2.57 Å (6 O)", "Bader_charge_e": -1.06}, {"atom": "O", "its_metals_(and_how_many_O_each_has)": "In at 2.12 Å (5 O), In at 2.18 Å (6 O), In at 2.21 Å (6 O)", "Bader_charge_e": -1.01}, {"atom": "O", "its_metals_(and_how_many_O_each_has)": "In at 2.10 Å (6 O), In at 2.36 Å (6 O)", "Bader_charge_e": -0.71}], "moving_O's_metals": "In at 2.10 Å (6 O), In at 2.36 Å (6 O)", "atoms_within_3.5_Å_of_the_moving_O_xyz": "O 0.00 0.00 0.00; O 1.46 0.78 -0.79; O -1.79 -0.66 0.33; In -0.68 -0.32 -1.96; In -0.01 2.34 -0.34; Ga -0.87 -1.94 1.33; In 0.77 0.41 2.52; O 0.83 2.23 1.62; O -0.85 1.76 -2.38; O 0.32 -1.58 2.70; O -2.06 2.52 0.08; In -2.93 1.02 1.26; O -1.62 0.74 2.87; In 3.32 0.61 0.22; O -0.23 -3.39 0.46; O -0.38 -2.26 -2.62", "imaginary_wavenumber_cm⁻¹": 277}, "end": {"it_is": "a peroxide ion", "bonds": ["O–O at 1.495 Å"], "its_anions": [{"atom": "O", "its_metals_(and_how_many_O_each_has)": "In at 2.19 Å (6 O), In at 2.25 Å (6 O), In at 2.26 Å (6 O)", "Bader_charge_e": -0.74}, {"atom": "O", "its_metals_(and_how_many_O_each_has)": "In at 2.17 Å (6 O), In at 2.48 Å (6 O), In at 2.59 Å (6 O)", "Bader_charge_e": -0.72}]}, "end_over_the_start_eV": {"r²SCAN": 0.84, "HSE06": 0.85, "DD-PBE0": 0.85, "HISS": 0.92}, "barrier_eV": {"r²SCAN": 1.34, "HSE06": 1.7, "DD-PBE0": 1.72, "HISS": 2.07, "HSE06, relaxed": 1.7}, "barrier's_range_across_methods": {"eV": 0.73, "percent_of_their_mean": 43}, "zero-point_change_eV": -0.03, "rates": {"100 °C": {"prefactor_THz": 16.0, "log10_of_the_rate_per_second": {"r²SCAN": -4.9, "HSE06": -9.8, "DD-PBE0": -10.1, "HISS": -14.8, "HSE06, relaxed": -9.7}, "range_in_decades": 9.8}, "250 °C": {"prefactor_THz": 14.0, "log10_of_the_rate_per_second": {"r²SCAN": 0.2, "HSE06": -3.3, "DD-PBE0": -3.5, "HISS": -6.8, "HSE06, relaxed": -3.2}, "range_in_decades": 7.0}, "400 °C": {"prefactor_THz": 13.0, "log10_of_the_rate_per_second": {"r²SCAN": 3.0, "HSE06": 0.4, "DD-PBE0": 0.2, "HISS": -2.4, "HSE06, relaxed": 0.4}, "range_in_decades": 5.4}}, "notes": ["At the end, relaxing in HSE06 led to another structure, with a move of 1.0 Å, so that has no value."]}], "barriers_of_the_other_hops_that_were_found,_in_r²SCAN_at_the_lower_cutoff_eV": [1.55, 1.72, 1.73, 1.82, 2.15, 2.38], "notes": ["In r²SCAN, HSE06, DD-PBE0, HISS and relaxed HSE06, another charge's lowest form lies under the top of every hop that was found, so it may sooner change its charge in a film that has free electrons. Doing so in place may take more."]}], "note_on_the_runs": "A run of rough relaxations has up to four, with the time of all and the steps of the longest.", "run_times": ["rough r²SCAN relaxations of a search, in our DFT code, 15 runs (178 atoms): 500 to 1,454 s each on 4 vCPUs (AMD EPYC, Intel Xeon).", "rough r²SCAN bands, with their saddles and descents, in our DFT code, 32 runs (178 atoms): 323 to 6,466 s each on 4 vCPUs (AMD EPYC, Intel Xeon).", "r²SCAN saddle search and single point, in our DFT code, 3 runs (178 atoms): 403 to 892 s each on 8 vCPUs (Intel Xeon).", "single points in HSE06, DD-PBE0, HISS, with the search for lower states, in our DFT code, 6 runs (178 atoms): 40 to 74 s each on one H100.", "HSE06 saddle search and single point, in our DFT code, 3 runs (178 atoms): 36 to 41 s each on one H100.", "r²SCAN relaxation and single point, in our DFT code, 3 runs (178 atoms): 278 to 599 s each on 8 vCPUs (AMD EPYC, Intel Xeon).", "HSE06 relaxation and single point, in our DFT code, 3 runs (178 atoms): 28 to 32 s each on one H100.", "the whole cell's rough r²SCAN force constants, by finite differences, in our DFT code, 5 runs (178 atoms): 231 to 262 s each on one H100."]}